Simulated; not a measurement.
{"reaction": "Al(CH3CH(CH3)O)(CH3)2 + Si(OCH3)(OSiH3)3 → Al(OSi(OSiH3)3)(CH3CH(CH3)O)(CH3) + C2H6", "site": "Si(OCH3)(OSiH3)3 stands for a methoxy group. The surface is silica.", "what": "Exchange. It breaks Al–C and C–O, and makes Al–O and C–C.", "abbreviations": {"CH3CH(CH3)O": "isopropoxide"}, "about": "In area-selective deposition, unwanted growth often starts at a few sites or flaws of the surface that should stay bare. This is one first reaction at such a site, of a precursor, a fragment of one, an inhibitor, a co-reactant or a by-product. The second reactant is a small molecule that stands for one site of a surface, and its other groups only cap the bonds that would go on into the solid. It's free in the gas, so it lacks the solid's stiffness, crowding and neighbouring sites, and a cap that bends round and binds can set a value or a trend. Each molecule is taken as a monomer, though some dimerise, as many of Al's do. The entropies and rates are those of two free molecules, so they don't give a chance of sticking to a surface. The reaction was listed by rule, so the same pair may react faster in another way, and its molecules may never have been made. A complex may be held by a cap, and needn't be the lowest. Formulas show which atoms were joined at the start, and no multiple bonds.", "method": {"program": "PySCF 2.15.1, in Gaussian basis sets with density fitting. Elements beyond Kr have scalar-relativistic core potentials, and lighter ones no relativity.", "search": "The learned potential OrbMol-v2 searched each molecule's shapes, conformers and spins. It sought the path from random guesses with the bonds half made, and by drawing the free molecules together, and followed each saddle down on both sides. Isomers of one complex are taken to interconvert freely.", "structures": "The lowest few forms of each molecule and the lowest path's saddles were relaxed in ωB97X-D3(BJ), in def2-TZVP with def2-SVP on C and H. So were that path's intermediates, and the reactants' complex and the deepest one where the potential binds them by over 34 kJ/mol, in one whole spin. That functional also gave the harmonic vibrations (by finite differences), the dipoles, the Mayer bond orders and the Hirshfeld charges, whose free atoms are spherical, spin-restricted Hartree–Fock ones.", "energies": "Single points on those structures in def2-TZVPD, with no counterpoise correction. ωB97M-V is the main method, and each molecule has the spin that is lowest in it. Open shells are unrestricted, and so is a singlet saddle, pair's complex or molecule with a partly filled d shell, where ωB97X-D3(BJ) finds that lower. Those states were tested for stability only in that functional, from which the others start. The d⁰ molecules of Cr, Ru and Os were tested too, unless a doubt says otherwise, but are taken as open shells only where all four functionals prefer that by 8 kJ/mol or more, since exact exchange favours it. Other singlet molecules are restricted and untested. r²SCAN has no exact exchange, and usually puts barriers too low. Spin–orbit coupling is left out, but for the levels of free O, OH and halogen atoms, which are from separate first-order PBE0 runs in our DFT code.", "thermal_terms": "Ideal gases at 1 bar, of rigid rotors with unscaled harmonic vibrations, each in one conformer. The entropy of modes under about 100 cm⁻¹ is damped by Grimme's formula. All the methods share these terms.", "rates": "Transition-state theory from the free reactants over each saddle, with Eckart's tunnelling. That is in series with their meeting, as hard spheres 5 Å across, and with the products' parting, by detailed balance with such a meeting (or for a single product, with its falling apart at kT/h). They're forward rates, in the limit of high pressure, with any complex in a steady state. An error of 10 kJ/mol changes one eightfold at 300 °C. The shared entropies' error can be tenfold too, and isn't in the spread."}, "known_errors": ["Against measurements on small molecules, ωB97M-V missed three of our five marks. Its reaction enthalpies are off by 7 kJ/mol on average (8%) in 27 cases with no transition metal, which passed, and by 20 (24%) in 14 with one, which missed. Its 16 rates of abstraction are off threefold on average, which passed. Its 12 other rates are off twentyfold, and their changes between like cases by 106%, which missed. The worst are its only two of transition metals: Ti(NMe2)4 with NH3 is ten million times too slow, for no known reason, and Fe(CO)4 with H2, which changes spin, 20,000 times too fast. Its 20 activation energies are off by 7 kJ/mol (42%), which missed. In that order CCSD(T), which lacks that Ti case, is off by 6%, 16%, elevenfold, eightfold and 21%. Four more cases have no calculated rate. Nearly all the rates are of silanes and germanes, and none is of Mo, W, Ru, Rh or Ir, nor of an exchange between centres, a silylation, an addition to an oxo or a transfer of O.", "In 47 random cases with a rate, most of them small, a separate search from other random starts gave one over ten times higher in 1 (2%), by 300,000 times, and over ten times lower in 2.", "DFT refines only the potential's lowest saddle for a stage, unless that fails. ", "No site's model was checked against a measurement on a surface. So a small difference between two sites may be chance."], "molecules": {"Al(CH3CH(CH3)O)(CH3)2": {"spin": "singlet", "reacting_bonds": ["Al–C 1.95 Å, order 1.08"], "charges_e": ["Al +0.61"], "dipole_D": 0.99, "symmetry_number": 1}, "Si(OCH3)(OSiH3)3": {"spin": "singlet", "reacting_bonds": ["C–O 1.42 Å, order 0.87"], "charges_e": ["C -0.02"], "dipole_D": 1.13, "symmetry_number": 1}, "Al(OSi(OSiH3)3)(CH3CH(CH3)O)(CH3)": {"spin": "singlet", "reacting_bonds": ["Al–O 1.72 Å, order 1.05"], "charges_e": ["Al +0.58"], "dipole_D": 3.42, "symmetry_number": 1}, "C2H6": {"spin": "singlet", "reacting_bonds": ["C–C 1.53 Å, order 1.09"], "charges_e": ["C -0.12"], "dipole_D": 0.0, "symmetry_number": 6}}, "reaction_enthalpy_at_298_K_kJ_mol": {"ωB97M-V": -222.0, "PW6B95-D3(BJ)": -230.1, "PBE0-D3(BJ)": -219.7, "r²SCAN-D4": -225.1, "range": "10.4 kJ/mol, 5% of their mean size", "signs": "agree"}, "of_which_zero_point_kJ_mol": 11.3, "reaction_entropy_at_298_K_J_mol_K": -111.5, "ωB97M-V_reaction_free_energy_at_1_bar_kJ_mol": {"100 °C": -181.6, "200 °C": -172.2, "300 °C": -162.9, "400 °C": -153.8}, "paths": [{"whole_spin": "singlet", "tries": 224, "path": "The lowest found. A lower one may exist.", "stages": [{"saddle_between": "the reactants' complex and the products' complex, by descents on the potential, whose saddle is like this one", "imaginary_mode_cm-1": "682i", "enthalpy_over_the_free_reactants_at_298_K_kJ_mol": {"ωB97M-V": 146.2, "PW6B95-D3(BJ)": 129.2, "PBE0-D3(BJ)": 145.7, "r²SCAN-D4": 120.2, "range": "26.0 kJ/mol, 19% of their mean size", "signs": "agree"}, "of_which_zero_point_kJ_mol": 5.4, "entropy_at_298_K_J_mol_K": -273.3, "parting": ["Al–C 2.08 Å, order 0.80", "C–O 2.17 Å, order 0.23"], "forming": ["Al–O 1.78 Å, order 0.75", "C–C 2.42 Å, order 0.37"], "other_bonds_between_the_two": ["Al–C 2.74 Å, order 0.19"], "charge_on_the_first_reactants_atoms_e": -0.05, "structure_Å": "Al 0.00 0.00 0.00; C -0.03 -1.76 -1.11; H 1.04 -1.49 -1.26; H -0.47 -1.80 -2.11; H -0.04 -2.74 -0.62; C 0.65 -0.42 1.80; H 0.66 0.49 2.44; H 1.68 -0.81 1.78; H 0.03 -1.17 2.32; C 2.64 2.26 0.21; H 2.64 1.53 1.04; H 3.67 2.64 0.09; H 1.99 3.10 0.50; C 2.14 1.61 -1.08; H 2.18 2.37 -1.89; C 3.03 0.44 -1.48; H 4.07 0.77 -1.66; H 3.05 -0.32 -0.68; H 2.66 -0.04 -2.41; O 0.79 1.22 -0.97; C -2.24 -1.56 -0.16; H -1.86 -1.82 0.83; H -3.15 -0.97 -0.18; H -2.15 -2.31 -0.94; O -1.69 0.54 -0.10; Si -2.27 1.41 -1.34; O -3.87 1.15 -1.40; Si -4.94 1.19 -2.65; H -4.57 2.25 -3.62; H -6.29 1.46 -2.10; H -4.96 -0.12 -3.35; O -1.97 2.99 -1.13; Si -0.89 3.91 -0.32; H -1.56 5.20 -0.01; H 0.31 4.19 -1.15; H -0.49 3.27 0.96; O -1.67 0.91 -2.77; Si -0.39 1.29 -3.73; H 0.62 0.21 -3.70; H 0.21 2.60 -3.38; H -0.92 1.38 -5.11"}], "lowest_complexes_found": [{"what": "the reactants' complex", "enthalpy_over_the_free_reactants_at_298_K_kJ_mol": {"ωB97M-V": -104.2, "PW6B95-D3(BJ)": -108.0, "PBE0-D3(BJ)": -96.1, "r²SCAN-D4": -97.1, "range": "11.9 kJ/mol, 12% of their mean size", "signs": "agree"}, "entropy_at_298_K_J_mol_K": -263.1, "parting": ["Al–C 1.96 Å, order 1.17", "C–O 1.44 Å, order 0.83"], "forming": ["Al–O 1.95 Å, order 0.45", "C–C 3.43 Å, order 0.00"], "charge_on_the_first_reactants_atoms_e": -0.18}]}], "rates": {"°C": [100, 200, 300, 400], "log10_rate_constant_cm3_per_molecule_and_s": {"ωB97M-V": [-40.8, -36.1, -33.0, -30.7], "PW6B95-D3(BJ)": [-38.4, -34.3, -31.4, -29.4], "PBE0-D3(BJ)": [-40.7, -36.1, -32.9, -30.7], "r²SCAN-D4": [-37.2, -33.3, -30.6, -28.7], "range": [3.6, 2.8, 2.4, 2.0]}, "ωB97M-V_log10_chance_per_collision": [-31.2, -26.6, -23.5, -21.2], "ωB97M-V_limited_at_300_°C_by": "a saddle", "ωB97M-V_tunnelling_factor_at_the_highest_saddle": [1.4, 1.2, 1.1, 1.1]}, "doubts": ["Some of these results are doubtful; see the notes after them."], "notes_on_the_results": {"doubts": ["In the product the new group has bent back and binds the metal again (Al–H 2.09 Å, order 0.19), which lowers its enthalpy and entropy. A surface may not allow that, unless it's by a neighbouring group of the site itself."]}, "run_times": ["search over shapes, conformers and spins, with the learned potential OrbMol-v2, 3 runs (8 to 21 atoms): 12 to 102 s each on 4 vCPUs (AMD EPYC).", "ωB97X-D3(BJ) relaxations and vibrations, and single points in four functionals, in PySCF (20 atoms): 726 s on 8 vCPUs (AMD EPYC).", "ωB97X-D3(BJ) relaxations and vibrations, and single points in four functionals, in PySCF (21 atoms): 1,387 s on 16 vCPUs (AMD EPYC).", "search over shapes, conformers and spins, with the learned potential OrbMol-v2 (33 atoms): 222 s on 16 vCPUs (AMD EPYC).", "ωB97X-D3(BJ) relaxations and vibrations, and single points in four functionals, in PySCF (33 atoms): 5,458 s on 32 vCPUs (AMD EPYC).", "ωB97X-D3(BJ) relaxations and vibrations, and single points in four functionals, in PySCF (8 atoms): 34 s on 4 vCPUs (AMD EPYC).", "search for a reaction's path, with the learned potential OrbMol-v2, 2 runs (41 atoms): 2,434 to 3,233 s each on 16 vCPUs (AMD EPYC, Intel Xeon).", "ωB97X-D3(BJ) saddle search and vibrations, and single points in four functionals, in PySCF (41 atoms): 7,472 s on 32 vCPUs (AMD EPYC).", "ωB97X-D3(BJ) relaxation of a complex, its vibrations, and single points in four functionals, in PySCF (41 atoms): 8,703 s on 32 vCPUs (AMD EPYC)."]}